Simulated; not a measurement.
{"series": "Paramagnetic pairs with C on a site of O in β-Ga₂O₃, at the charge 0", "what_changes": "its partner (a small v is a vacancy)", "about": "These values are gathered from the members' own records, and the series may have further members that aren't given here. A pair of members is compared in the methods that have both. The methods disagree on it if two put it in opposite orders, each by more than any stated margin, and it's otherwise too close to tell if one is within that margin. Signs are counted likewise. A percentage is null where the mean size is within the margin. Agreement between methods doesn't show that they're right.", "quantities": [{"quantity": "the principal hyperfine coupling of ⁶⁹Ga, for the shell and along the axis where it's largest in HSE06, in MHz", "methods_and_checks": ["These are calculated by DFT in VASP, in HSE06, a dielectric-dependent PBE0, r²SCAN and PBEsol, all at HSE06's static structure, with no spin–orbit coupling. Even in the hybrids, a small isotropic part can be off by tens of per cent or more for that reason, as each record's tests on radicals show. Each cell has one k-point. For the same spin density a coupling goes as 1/S. Against measured couplings, HSE06's median error in size was 7% for nuclei other than transition-metal guests' own, which passed our check, and 39% for those, which missed it: d³ and d⁵ ions were too small, and the d⁷ and d⁸ ions of Co, Ni and Cu too large."], "members": [{"member": "Be_Ga, S = 1/2", "note": "on site 1 of Ga's 2 kinds (4 O at a mean 1.84 Å in the crystal) and site 3 of O's 3 kinds (3 Ga at a mean 1.87 Å in the crystal); never the lowest charge", "HSE06": 101.0, "DD-PBE0": 99.4, "r²SCAN": 119.0, "PBEsol": 133.0}, {"member": "Ca_Ga, S = 1/2", "note": "on site 1 of O's 3 kinds (3 Ga at a mean 1.91 Å in the crystal) and site 2 of Ga's 2 kinds (6 O at a mean 2.00 Å in the crystal)", "HSE06": -119.0, "DD-PBE0": -121.0, "r²SCAN": -128.0, "PBEsol": -91.4}, {"member": "Cl_O, S = 1/2", "note": "on site 1 of O's 3 kinds (3 Ga at a mean 1.91 Å in the crystal) and site 2 of O's 3 kinds (4 Ga at a mean 2.01 Å in the crystal); never the lowest charge", "HSE06": 433.0, "DD-PBE0": 435.0, "r²SCAN": 401.0, "PBEsol": 445.0}, {"member": "F_O, S = 1/2", "note": "on site 1 of O's 3 kinds (3 Ga at a mean 1.91 Å in the crystal) and site 3 of O's 3 kinds (3 Ga at a mean 1.87 Å in the crystal); never the lowest charge", "HSE06": -258.0, "DD-PBE0": -260.0, "r²SCAN": -272.0, "PBEsol": -236.0}, {"member": "Ge_Ga, S = 1/2", "note": "on site 1 of Ga's 2 kinds (4 O at a mean 1.84 Å in the crystal) and site 3 of O's 3 kinds (3 Ga at a mean 1.87 Å in the crystal)", "HSE06": -197.0, "DD-PBE0": -199.0, "r²SCAN": -212.0, "PBEsol": -175.0}, {"member": "H_i, S = 1/2", "note": "on site 1 of O's 3 kinds (3 Ga at a mean 1.91 Å in the crystal); never the lowest charge", "HSE06": 242.0, "DD-PBE0": 245.0, "r²SCAN": 206.0, "PBEsol": 218.0}, {"member": "Li_i, S = 1/2", "note": "on site 2 of O's 3 kinds (4 Ga at a mean 2.01 Å in the crystal); never the lowest charge", "HSE06": 370.0, "DD-PBE0": 372.0, "r²SCAN": 339.0, "PBEsol": 361.0}, {"member": "Mg_Ga, S = 1/2", "note": "on site 1 of O's 3 kinds (3 Ga at a mean 1.91 Å in the crystal) and site 2 of Ga's 2 kinds (6 O at a mean 2.00 Å in the crystal)", "HSE06": -113.0, "DD-PBE0": -115.0, "r²SCAN": -124.0, "PBEsol": -87.8}, {"member": "N_O, S = 1/2", "note": "on site 3 of O's 3 kinds (3 Ga at a mean 1.87 Å in the crystal) and site 3 of O's 3 kinds (3 Ga at a mean 1.87 Å in the crystal); never the lowest charge", "HSE06": 479.0, "DD-PBE0": 480.0, "r²SCAN": 462.0, "PBEsol": 462.0}, {"member": "Si_Ga, S = 1/2", "note": "on site 1 of Ga's 2 kinds (4 O at a mean 1.84 Å in the crystal) and site 3 of O's 3 kinds (3 Ga at a mean 1.87 Å in the crystal)", "HSE06": -204.0, "DD-PBE0": -205.0, "r²SCAN": -220.0, "PBEsol": -184.0}, {"member": "Sn_Ga, S = 1/2", "note": "on site 2 of Ga's 2 kinds (6 O at a mean 2.00 Å in the crystal) and site 3 of O's 3 kinds (3 Ga at a mean 1.87 Å in the crystal); never the lowest charge", "HSE06": -178.0, "DD-PBE0": -179.0, "r²SCAN": -191.0, "PBEsol": -163.0}, {"member": "Ti_Ga, S = 1/2", "note": "on site 2 of Ga's 2 kinds (6 O at a mean 2.00 Å in the crystal) and site 3 of O's 3 kinds (3 Ga at a mean 1.87 Å in the crystal); the PAW file's error in its metal's a is large; never the lowest charge", "HSE06": -129.0, "DD-PBE0": -130.0, "r²SCAN": -136.0, "PBEsol": -117.0}, {"member": "Zn_Ga, S = 1/2", "note": "on site 1 of Ga's 2 kinds (4 O at a mean 1.84 Å in the crystal) and site 3 of O's 3 kinds (3 Ga at a mean 1.87 Å in the crystal)", "HSE06": 91.9, "DD-PBE0": 90.6, "r²SCAN": 108.0, "PBEsol": 117.0}], "agreement": {"margin": 1.0, "all methods": {"on_each_member's_sign": {"agree": 13, "disagree": 0}, "on_each_pair's_order": {"agree": 78, "disagree": 0}}, "DD-PBE0 against HSE06": {"on_each_member's_sign": {"agree": 13, "disagree": 0}, "on_each_pair's_order": {"agree": 78, "disagree": 0}, "mean_difference": -0.454, "mean_absolute_difference_as_percent_of_the_mean_size": 0.8, "mean_absolute_difference_in_changes_between_members_as_percent_of_their_mean_size": 0.6}, "r²SCAN against HSE06": {"on_each_member's_sign": {"agree": 13, "disagree": 0}, "on_each_pair's_order": {"agree": 78, "disagree": 0}, "mean_difference": -12.8, "mean_absolute_difference_as_percent_of_the_mean_size": 8.1, "mean_absolute_difference_in_changes_between_members_as_percent_of_their_mean_size": 5.9}, "PBEsol against HSE06": {"on_each_member's_sign": {"agree": 13, "disagree": 0}, "on_each_pair's_order": {"agree": 78, "disagree": 0}, "mean_difference": 12.5, "mean_absolute_difference_as_percent_of_the_mean_size": 9.0, "mean_absolute_difference_in_changes_between_members_as_percent_of_their_mean_size": 6.5}}}, {"quantity": "the principal hyperfine coupling of ¹⁷O, for the shell and along the axis where it's largest in HSE06, in MHz", "methods_and_checks": ["These are calculated by DFT in VASP, in HSE06, a dielectric-dependent PBE0, r²SCAN and PBEsol, all at HSE06's static structure, with no spin–orbit coupling. Even in the hybrids, a small isotropic part can be off by tens of per cent or more for that reason, as each record's tests on radicals show. Each cell has one k-point. For the same spin density a coupling goes as 1/S. Against measured couplings, HSE06's median error in size was 7% for nuclei other than transition-metal guests' own, which passed our check, and 39% for those, which missed it: d³ and d⁵ ions were too small, and the d⁷ and d⁸ ions of Co, Ni and Cu too large."], "members": [{"member": "Be_Ga, S = 1/2", "note": "on site 1 of Ga's 2 kinds (4 O at a mean 1.84 Å in the crystal) and site 3 of O's 3 kinds (3 Ga at a mean 1.87 Å in the crystal); never the lowest charge", "HSE06": -25.7, "DD-PBE0": -25.8, "r²SCAN": -35.3, "PBEsol": -22.1}, {"member": "Ca_Ga, S = 1/2", "note": "on site 1 of O's 3 kinds (3 Ga at a mean 1.91 Å in the crystal) and site 2 of Ga's 2 kinds (6 O at a mean 2.00 Å in the crystal)", "HSE06": -64.5, "DD-PBE0": -64.7, "r²SCAN": -74.5, "PBEsol": -57.1}, {"member": "Cl_O, S = 1/2", "note": "on site 1 of O's 3 kinds (3 Ga at a mean 1.91 Å in the crystal) and site 2 of O's 3 kinds (4 Ga at a mean 2.01 Å in the crystal); never the lowest charge", "HSE06": -37.0, "DD-PBE0": -37.1, "r²SCAN": -38.9, "PBEsol": -37.4}, {"member": "F_O, S = 1/2", "note": "on site 1 of O's 3 kinds (3 Ga at a mean 1.91 Å in the crystal) and site 3 of O's 3 kinds (3 Ga at a mean 1.87 Å in the crystal); never the lowest charge", "HSE06": -39.5, "DD-PBE0": -39.5, "r²SCAN": -43.0, "PBEsol": -42.3}, {"member": "Ge_Ga, S = 1/2", "note": "on site 1 of Ga's 2 kinds (4 O at a mean 1.84 Å in the crystal) and site 3 of O's 3 kinds (3 Ga at a mean 1.87 Å in the crystal)", "HSE06": -43.8, "DD-PBE0": -43.8, "r²SCAN": -47.6, "PBEsol": -46.4}, {"member": "H_i, S = 1/2", "note": "on site 1 of O's 3 kinds (3 Ga at a mean 1.91 Å in the crystal); never the lowest charge", "HSE06": -34.7, "DD-PBE0": -34.8, "r²SCAN": -36.4, "PBEsol": -32.0}, {"member": "Li_i, S = 1/2", "note": "on site 2 of O's 3 kinds (4 Ga at a mean 2.01 Å in the crystal); never the lowest charge", "HSE06": -31.2, "DD-PBE0": -31.3, "r²SCAN": -33.1, "PBEsol": -30.5}, {"member": "Mg_Ga, S = 1/2", "note": "on site 1 of O's 3 kinds (3 Ga at a mean 1.91 Å in the crystal) and site 2 of Ga's 2 kinds (6 O at a mean 2.00 Å in the crystal)", "HSE06": -62.3, "DD-PBE0": -62.4, "r²SCAN": -72.7, "PBEsol": -55.3}, {"member": "N_O, S = 1/2", "note": "on site 3 of O's 3 kinds (3 Ga at a mean 1.87 Å in the crystal) and site 3 of O's 3 kinds (3 Ga at a mean 1.87 Å in the crystal); never the lowest charge", "HSE06": -27.4, "DD-PBE0": -27.5, "r²SCAN": -29.2, "PBEsol": -25.8}, {"member": "Si_Ga, S = 1/2", "note": "on site 1 of Ga's 2 kinds (4 O at a mean 1.84 Å in the crystal) and site 3 of O's 3 kinds (3 Ga at a mean 1.87 Å in the crystal)", "HSE06": -40.9, "DD-PBE0": -40.9, "r²SCAN": -44.6, "PBEsol": -43.3}, {"member": "Sn_Ga, S = 1/2", "note": "on site 2 of Ga's 2 kinds (6 O at a mean 2.00 Å in the crystal) and site 3 of O's 3 kinds (3 Ga at a mean 1.87 Å in the crystal); never the lowest charge", "HSE06": -46.2, "DD-PBE0": -46.3, "r²SCAN": -50.2, "PBEsol": -49.2}, {"member": "Ti_Ga, S = 1/2", "note": "on site 2 of Ga's 2 kinds (6 O at a mean 2.00 Å in the crystal) and site 3 of O's 3 kinds (3 Ga at a mean 1.87 Å in the crystal); the PAW file's error in its metal's a is large; never the lowest charge", "HSE06": -41.8, "DD-PBE0": -41.9, "r²SCAN": -45.4, "PBEsol": -42.2}, {"member": "Zn_Ga, S = 1/2", "note": "on site 1 of Ga's 2 kinds (4 O at a mean 1.84 Å in the crystal) and site 3 of O's 3 kinds (3 Ga at a mean 1.87 Å in the crystal)", "HSE06": -30.2, "DD-PBE0": -30.4, "r²SCAN": -38.9, "PBEsol": -24.6}], "agreement": {"margin": 1.0, "all methods": {"on_each_member's_sign": {"agree": 13, "disagree": 0}, "on_each_pair's_order": {"agree": 69, "disagree": 5, "too_close_to_tell": 4}}, "DD-PBE0 against HSE06": {"on_each_member's_sign": {"agree": 13, "disagree": 0}, "on_each_pair's_order": {"agree": 76, "disagree": 0, "too_close_to_tell": 2}, "mean_difference": -0.0923, "mean_absolute_difference_as_percent_of_the_mean_size": 0.2, "mean_absolute_difference_in_changes_between_members_as_percent_of_their_mean_size": 0.5}, "r²SCAN against HSE06": {"on_each_member's_sign": {"agree": 13, "disagree": 0}, "on_each_pair's_order": {"agree": 72, "disagree": 3, "too_close_to_tell": 3}, "mean_difference": -4.97, "mean_absolute_difference_as_percent_of_the_mean_size": 12.3, "mean_absolute_difference_in_changes_between_members_as_percent_of_their_mean_size": 27.6}, "PBEsol against HSE06": {"on_each_member's_sign": {"agree": 13, "disagree": 0}, "on_each_pair's_order": {"agree": 73, "disagree": 1, "too_close_to_tell": 4}, "mean_difference": 1.31, "mean_absolute_difference_as_percent_of_the_mean_size": 7.7, "mean_absolute_difference_in_changes_between_members_as_percent_of_their_mean_size": 32.3}}}]}